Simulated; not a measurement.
{"formula": "La7S", "space_group": "Cmcm", "property": "plasma frequency and Fermi velocity", "method": {"name": "r²SCAN", "program": "The DFT code and BoltzTraP2 26.3.1", "known_error": "In our tests on 28 metals, its plasma frequencies missed the measured ones by 13% in the median and were mostly too high, most of all in the magnets Fe and FeSn, at 1.7 and 2.6 times the measured."}, "notes": ["BoltzTraP2 interpolated the bands from 1362 irreducible k-points. The sums over the Fermi surface are at 300 K, without spin–orbit coupling. The plasma frequency is Drude's, unscreened. All electrons are taken to have one mean free path λ, which isn't calculated. Correlations that make electrons heavier are left out.", "These are the figures of the magnetic order that is given, and can change much with that order.", "The remaining notes are on the crystal's structure and ground state.", "r²SCAN can give a metal moments that are too large, or that the real one lacks, and can choose the wrong order."], "caution": "The crystal's structure or ground state is in some doubt; see the notes after the results.", "structure": {"cell": {"a": 3.925, "b": 12.67, "c": 22.47}, "sites": [["La", "4c", 0, -0.0201, 0.25], ["La", "8f", 0, 0.1365, 0.0306], ["La", "8f", 0, 0.3026, 0.6658], ["La", "8f", 0, 0.4207, 0.1114], ["S", "4c", 0, 0.3047, 0.25]], "relaxed_in": "r²SCAN", "starting_structure": "a guess, made by putting other elements into a known structure and scaling its cell"}, "values": {"plasma_frequency_eV": 2.06, "rms_fermi_velocity_1e5_m_per_s": 2.5, "resistivity_times_mean_free_path_1e-16_ohm_m2": 31.8, "lowest_plasma_frequency_eV": 1.95, "highest_plasma_frequency_eV": 2.22, "resistivity_times_mean_free_path_along_best_axis_1e-16_ohm_m2": 27.9, "resistivity_times_mean_free_path_along_worst_axis_1e-16_ohm_m2": 34.6, "spin_polarisation_of_current_percent": 5}, "ground_state": {"method": "r²SCAN", "program": "dft", "energy_above_hull_meV_per_atom": 90, "magnetic_order": "ferrimagnetic", "kind_of_order_is_decided_in_this_method": false}, "notes_on_the_results": {"notes": ["The plasma frequency is 2.22 eV along b, 1.98 along a and 1.95 along c, with a root mean square of 2.06.", "The resistivity times λ is 27.9 × 10⁻¹⁶ Ω m² along b, 33.6 along c and 34.6 along a, with a harmonic mean of 31.8.", "The mean plasma frequency is 1.49 eV for the majority spin and 1.42 eV for the minority spin, which add in squares. In these sums the two spins have 0.45 and 0.45 states per eV and atom, with root-mean-square velocities of 2.56 and 2.43 × 10⁵ m/s. With one relaxation time, the current's spin polarisation is 5%, in favour of the majority spin.", "The remaining notes are on the crystal's structure and ground state.", "The crystal's relaxation moved far from the starting structure.", "The magnetic order is undecided, since a rougher run with opposed spins, which are slight within the atomic spheres, ended near or below parallel spins and wasn't followed up."]}, "run_times": {"this_property": ["r²SCAN single point with band energies, 11 runs (16 atoms, 216 k-points, spin-polarised): from 2.5 min (bands at 320 k-points) to 4.4 min (bands at 454 k-points) on 16 vCPUs (AMD EPYC), summing to 39 min.", "BoltzTraP2, band interpolation and Boltzmann transport, 5 runs (16 atoms, 29 bands): from 4 s (44 irreducible k-points) to 19 s (1,362 irreducible k-points) on 4 vCPUs, summing to 42 s.", "Together these used 10 vCPU-hours."]}}